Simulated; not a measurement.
{"material": "Pm-3m Mg₃NF₃(100) on P6₃/mmc CaIn₂P₂(10-10)", "family": "junctions of semiconductors and insulators", "design": {"substrate": "CaIn2P2", "film": "Mg3NF3", "fit": 1}, "method": "One abrupt interface between two stoichiometric slabs in vacuum, at 0 K, with the film strained to the substrate. Indices are on the axes of each space group's standard setting. Each crystal was relaxed beforehand in r²SCAN+rVV10 in VASP. The learned potential PET-MAD ranked its faces and endings, and with D3 chose the arrangement, and but for magnetic metals and some other magnets set the film's thinning and inner displacements and each slab's far face, which DFT holds as they are. r²SCAN+rVV10 in our DFT code (PAW, 480 eV, dipole correction) relaxed up to 6 Å on each side of the interface, and the same atoms of each slab alone, for up to three pairs of endings. The values are those of the pair with the highest work of separation less the cost of its two cuts, which is the potential's less what the bare slabs gain in DFT. Band edges are those of the unstrained bulk crystals in HSE06, plus any spin–orbit shift from r²SCAN in VASP, lined up by the atoms' potentials in each slab's middle, and followed to the interface along any field there.", "check_against_measurements": {"summary": "The valence offsets were compared with published measurements on 103 pairs, whatever face was measured, and the conduction offsets on 40, many of them derived from measured gaps. They were 0.91 and 0.93 eV off (root mean square). Half of the valence offsets were within 0.38 eV, but 19 missed by over 1 eV, and the worst by 3.9 eV. Sorted afterwards, those with a face that is said to be made neutral by a partly filled plane, or with a warning of a field, did no better than predicting no change, and those with a gap of over 6 eV were about 1.2 eV off. The work and the dipole are unchecked. About a fifth of the library was added after this comparison: most of its magnets, ordered alloys and semimetals, every crystal of over 24 atoms, and those with Pr, Nd or a noble gas.", "properties": {"valence offset": {"bar": "missed, with a mean error in a change of 0.92 eV, against a bar of 0.35 and 1.76 for predicting no change", "least_change_taken_as_resolved": "0.95 eV"}, "conduction offset": {"bar": "missed, with a mean error in a change of 0.70 eV, against a bar of 0.35 and 1.42 for predicting no change", "least_change_taken_as_resolved": "0.95 eV"}}}, "warnings": ["Nothing tests how far the two crystals would react in time, or whether this interface could be grown. Other faces, endings or oxygen contents can give very different values."], "caution": "Some of these results are doubtful; see the notes after them.", "substrate": {"formula": "CaIn2P2", "space_group": "P6_3/mmc", "lattice_lengths_A": [4.036, 4.036, 17.422], "face": "(10-10)", "cells_in_the_ending": 1, "outer_planes_before_relaxing": "In₂, P₂ at 1.2 Å, Ca₂ at 2.3 Å", "on_the_relaxed_bare_face": "each element's outermost atom lies at a depth of 0.0 Å for In, 0.5 Å for P and 1.9 Å for Ca", "hse06_gap_eV": 1.14, "r2scan_rvv10_gap_without_spin_orbit_coupling_eV": 0.86, "spin_orbit_coupling_included": true, "bare_ionisation_energy_eV": 3.31, "bare_electron_affinity_eV": 2.17}, "film": {"formula": "Mg3NF3", "space_group": "Pm-3m", "lattice_lengths_A": [4.181, 4.181, 4.181], "face": "(100)", "cells_in_the_ending": 1, "outer_planes_before_relaxing": "Mg₂NF, MgF₂ at 2.1 Å", "on_the_relaxed_bare_face": "each element's outermost atom lies at a depth of 0.0 Å for F, 0.2 Å for Mg and 0.3 Å for N", "note": "The lattice lengths are the unstrained crystal's, and the bare levels the strained film's.", "hse06_gap_eV": 5.48, "r2scan_rvv10_gap_without_spin_orbit_coupling_eV": 4.52, "spin_orbit_coupling_included": false, "bare_ionisation_energy_eV": 6.01, "bare_electron_affinity_eV": 0.53}, "fit": "4 cells of Mg₃NF₃(100) on 1 of CaIn₂P₂(10-10), with [010] along [1-210], in 70.3 Å² and 210 atoms; the film is strained by +4.2% and −3.5% in the plane and +0.2% along its normal", "values": {"valence_offset_eV": -4.13, "conduction_offset_eV": 0.22, "work_of_separation_J_per_m2": 0.68, "shortest_distance_across_A": 2.42, "interface_dipole_eV": -1.43, "alignment": "straddling (type I), with the lower conduction edge in CaIn₂P₂ and the higher valence edge in CaIn₂P₂"}, "standard_errors": {}, "definitions": {"valence_offset_eV": "The film's valence edge less the substrate's.", "conduction_offset_eV": "The film's conduction edge less the substrate's.", "work_of_separation_J_per_m2": "The energy to part the interface into two relaxed slabs, with the film still strained.", "shortest_distance_across_A": "The shortest distance between an atom of the substrate and one of the film.", "interface_dipole_eV": "How far joining raises the film's levels against the substrate's, from where a common vacuum level puts them."}, "search": ["the learned potential PET-MAD, with D3's dispersion, relaxed 32 placings of 2 pairs of endings, and has a work of separation of 0.71 J/m² for this one", "CaIn₂P₂ ends, before relaxing and in one cell of its face, in In₂, P₂ at 1.2 Å, Ca₂ at 2.3 Å", "Mg₃NF₃ ends, before relaxing and in one cell of its face, in Mg₂NF, MgF₂ at 2.1 Å"], "other_endings": ["in the same DFT with Mg₃NF₃ ending in MgF₂, Mg₂NF at 2.1 Å, which ranks 0.22 J/m² behind: valence offset −2.88 eV, conduction offset +1.47 eV, dipole −0.82 eV and work of separation 0.45 J/m², with a bare ionisation energy of 5.37 eV for Mg₃NF₃ and F–In nearest across (its joined cell's furthest atom, of In, moved 0.67 Å; less sure, for next to no gap in the joined cell and states deep in a bare slab's gap)"], "bonding": "shortest distance across 2.42 Å (N–In, the film's atom first); contacts within 1.17 times their covalent radii and 0.7 Å of both atoms' shortest: N–In 2.8 per nm² at 2.42 Å, Mg–In 8.5 per nm² at 2.93–3.09 Å", "structure": {"cell_A": [[4.036, 0.0, 0.0], [0.0, 17.422, 0.0], [0.0, 0.0, 60.48]], "symbols": "In In P P Ca Ca In In P P In In P P Ca Ca In In P P In In P P Ca Ca In In P P In In P P Ca Ca In In P P In In P P Ca Ca In In P P In In P P Ca Ca In In P P In In P P Ca Ca P P In In Mg F F Mg Mg N F Mg F F Mg Mg N F Mg F F Mg Mg N F Mg F F Mg Mg N F Mg F F Mg Mg N F Mg F F Mg Mg N F Mg F F Mg Mg N F Mg F F Mg Mg N F Mg F F Mg Mg N F Mg F F Mg Mg N F Mg F F Mg Mg N F Mg F F Mg Mg N F Mg F F Mg Mg N F Mg F F Mg Mg N F Mg F F Mg Mg N F Mg F F Mg Mg N F Mg F F Mg Mg N F Mg F F Mg Mg N F Mg F F Mg Mg N F Mg F F Mg Mg N F", "substrate_atoms": 70, "positions_from_the_learned_potential_A": [[4.04, 14.46, 7.15], [4.03, 11.68, 7.16], [2.02, 10.34, 7.85], [2.02, 15.81, 7.84], [4.03, 0.17, 9.19], [4.03, 8.54, 9.19], [2.02, 14.47, 10.23], [2.02, 11.67, 10.23], [2.02, 6.94, 10.21], [2.01, 1.78, 10.21], [4.03, 2.98, 11.3], [4.03, 5.74, 11.3], [4.03, 10.52, 11.38], [4.03, 15.62, 11.38], [2.02, 0.08, 12.55], [2.02, 8.63, 12.54], [4.04, 14.46, 13.72], [4.04, 11.68, 13.72], [4.04, 6.92, 13.72], [4.04, 1.79, 13.72], [2.02, 2.97, 14.89], [2.02, 5.75, 14.89], [2.02, 10.5, 14.89], [2.02, 15.63, 14.89], [4.04, 0.0, 16.05], [4.04, 8.71, 16.05], [2.02, 14.46, 17.22], [2.02, 11.68, 17.22], [2.02, 6.92, 17.22], [2.02, 1.79, 17.22], [0.0, 2.97, 18.38], [0.0, 5.75, 18.38], [0.0, 10.5, 18.38], [0.0, 15.63, 18.38], [2.02, 0.0, 19.55], [2.02, 8.71, 19.55], [4.04, 14.46, 20.71], [4.04, 11.68, 20.71], [4.04, 6.92, 20.71], [4.04, 1.79, 20.71], [2.02, 2.97, 21.88], [2.02, 5.75, 21.88], [2.02, 10.5, 21.88], [2.02, 15.63, 21.88], [4.04, 0.0, 23.04], [4.04, 8.71, 23.04], [2.02, 14.46, 24.21], [2.02, 11.68, 24.21], [2.02, 6.92, 24.21], [2.02, 1.79, 24.21], [0.0, 2.97, 25.37], [0.0, 5.75, 25.37], [0.0, 10.5, 25.37], [0.0, 15.63, 25.37], [2.02, 17.36, 26.55], [2.02, 8.78, 26.55], [4.03, 14.45, 27.8], [0.0, 11.69, 27.79], [0.0, 6.9, 27.7], [4.03, 1.81, 27.7], [2.02, 2.96, 28.88], [2.02, 5.76, 28.88], [2.02, 10.49, 28.87], [2.02, 15.64, 28.88], [4.03, 17.28, 29.89], [0.0, 8.86, 29.89], [2.03, 7.08, 31.2], [2.02, 1.64, 31.21], [0.0, 2.93, 32.07], [0.01, 5.8, 32.07], [0.01, 6.55, 53.21], [0.01, 8.73, 53.23], [2.02, 6.55, 53.33], [2.03, 6.54, 51.18], [0.01, 8.72, 51.18], [0.01, 6.55, 51.16], [2.03, 8.73, 51.13], [0.01, 6.55, 49.07], [0.01, 8.73, 49.06], [2.03, 6.55, 49.07], [2.03, 6.55, 46.97], [0.01, 8.73, 46.97], [0.01, 6.55, 46.97], [2.03, 8.73, 46.97], [0.01, 6.55, 44.88], [0.01, 8.73, 44.88], [2.03, 6.55, 44.88], [2.03, 6.55, 42.78], [0.01, 8.73, 42.78], [0.01, 6.55, 42.78], [2.03, 8.73, 42.78], [0.01, 6.55, 40.69], [0.01, 8.73, 40.69], [2.03, 6.55, 40.69], [2.03, 6.56, 38.61], [0.01, 8.74, 38.61], [0.01, 6.56, 38.59], [2.03, 8.72, 38.58], [0.01, 6.59, 36.52], [0.0, 8.69, 36.46], [2.03, 6.57, 36.43], [2.03, 6.59, 34.31], [0.01, 8.79, 34.42], [0.01, 6.52, 34.34], [2.03, 8.7, 34.3], [0.01, 2.19, 53.21], [0.01, 4.37, 53.23], [2.02, 2.19, 53.33], [2.03, 2.19, 51.18], [0.01, 4.37, 51.18], [0.01, 2.19, 51.16], [2.03, 4.37, 51.13], [0.01, 2.19, 49.07], [0.01, 4.37, 49.06], [2.03, 2.19, 49.07], [2.03, 2.19, 46.97], [0.01, 4.37, 46.97], [0.01, 2.19, 46.97], [2.03, 4.37, 46.97], [0.01, 2.19, 44.88], [0.01, 4.37, 44.88], [2.03, 2.19, 44.88], [2.03, 2.19, 42.78], [0.01, 4.37, 42.78], [0.01, 2.19, 42.78], [2.03, 4.37, 42.78], [0.01, 2.19, 40.69], [0.01, 4.37, 40.69], [2.03, 2.19, 40.69], [2.03, 2.19, 38.6], [0.01, 4.37, 38.62], [0.01, 2.19, 38.59], [2.03, 4.37, 38.59], [0.01, 2.14, 36.52], [0.01, 4.37, 36.55], [2.03, 2.16, 36.43], [2.02, 2.14, 34.31], [0.01, 4.36, 34.61], [0.01, 2.21, 34.34], [2.03, 4.37, 34.5], [0.01, 15.26, 53.21], [0.01, 0.01, 53.23], [2.02, 15.26, 53.33], [2.03, 15.26, 51.18], [0.01, 0.01, 51.18], [0.01, 15.26, 51.16], [2.03, 0.02, 51.13], [0.01, 15.26, 49.07], [0.01, 0.02, 49.06], [2.03, 15.26, 49.07], [2.03, 15.26, 46.97], [0.01, 0.02, 46.97], [0.01, 15.26, 46.97], [2.03, 0.02, 46.97], [0.01, 15.26, 44.88], [0.01, 0.02, 44.88], [2.03, 15.26, 44.88], [2.03, 15.26, 42.78], [0.01, 0.02, 42.78], [0.01, 15.26, 42.78], [2.03, 0.02, 42.78], [0.01, 15.26, 40.69], [0.01, 0.02, 40.69], [2.03, 15.26, 40.69], [2.03, 15.25, 38.58], [0.01, 0.0, 38.61], [0.01, 15.26, 38.58], [2.03, 0.02, 38.57], [0.01, 15.23, 36.48], [0.01, 0.05, 36.46], [2.03, 15.24, 36.47], [2.03, 15.23, 34.28], [0.01, 17.37, 34.42], [0.01, 15.25, 34.37], [2.03, 0.04, 34.31], [0.01, 10.9, 53.21], [0.01, 13.08, 53.23], [2.02, 10.9, 53.33], [2.03, 10.9, 51.18], [0.01, 13.08, 51.18], [0.01, 10.9, 51.16], [2.03, 13.08, 51.13], [0.01, 10.9, 49.07], [0.01, 13.08, 49.06], [2.03, 10.9, 49.07], [2.03, 10.91, 46.97], [0.01, 13.08, 46.97], [0.01, 10.91, 46.97], [2.03, 13.08, 46.97], [0.01, 10.91, 44.88], [0.01, 13.08, 44.88], [2.03, 10.91, 44.88], [2.03, 10.91, 42.78], [0.01, 13.08, 42.78], [0.01, 10.91, 42.78], [2.03, 13.08, 42.78], [0.01, 10.91, 40.69], [0.01, 13.08, 40.69], [2.03, 10.91, 40.69], [2.03, 10.91, 38.58], [0.01, 13.08, 38.61], [0.01, 10.9, 38.58], [2.03, 13.08, 38.58], [0.01, 10.92, 36.48], [0.0, 13.08, 36.46], [2.03, 10.91, 36.47], [2.02, 10.93, 34.27], [0.01, 13.08, 34.39], [0.01, 10.91, 34.37], [2.02, 13.08, 34.12]], "relaxed_positions_A": [[4.04, 14.46, 7.15], [4.03, 11.68, 7.16], [2.02, 10.34, 7.85], [2.02, 15.81, 7.84], [4.03, 0.17, 9.19], [4.03, 8.54, 9.19], [2.02, 14.47, 10.23], [2.02, 11.67, 10.23], [2.02, 6.94, 10.21], [2.01, 1.78, 10.21], [4.03, 2.98, 11.3], [4.03, 5.74, 11.3], [4.03, 10.52, 11.38], [4.03, 15.62, 11.38], [2.02, 0.08, 12.55], [2.02, 8.63, 12.54], [4.04, 14.46, 13.72], [4.04, 11.68, 13.72], [4.04, 6.92, 13.72], [4.04, 1.79, 13.72], [2.02, 2.97, 14.89], [2.02, 5.75, 14.89], [2.02, 10.5, 14.89], [2.02, 15.63, 14.89], [4.04, 0.0, 16.05], [4.04, 8.71, 16.05], [2.02, 14.46, 17.22], [2.02, 11.68, 17.22], [2.02, 6.92, 17.22], [2.02, 1.79, 17.22], [0.0, 2.97, 18.38], [0.0, 5.75, 18.38], [0.0, 10.5, 18.38], [0.0, 15.63, 18.38], [2.02, 0.0, 19.55], [2.02, 8.71, 19.55], [4.04, 14.46, 20.71], [4.04, 11.68, 20.71], [4.04, 6.92, 20.71], [4.04, 1.79, 20.71], [2.02, 2.97, 21.88], [2.02, 5.75, 21.88], [2.02, 10.5, 21.88], [2.02, 15.63, 21.88], [4.04, 0.0, 23.04], [4.04, 8.71, 23.04], [2.02, 14.46, 24.21], [2.02, 11.68, 24.21], [2.02, 6.92, 24.21], [2.02, 1.79, 24.21], [0.0, 2.97, 25.37], [0.0, 5.75, 25.37], [0.0, 10.5, 25.37], [0.0, 15.63, 25.37], [2.02, 17.33, 26.54], [2.02, 8.8, 26.54], [4.04, 14.46, 27.77], [0.0, 11.68, 27.77], [0.0, 6.9, 27.74], [4.04, 1.81, 27.74], [2.02, 2.95, 28.88], [2.02, 5.77, 28.88], [2.02, 10.52, 28.91], [2.02, 15.62, 28.92], [4.04, 17.26, 29.86], [0.0, 8.88, 29.85], [2.03, 7.14, 31.26], [2.03, 1.59, 31.27], [0.01, 2.93, 32.02], [0.01, 5.81, 32.02], [0.01, 6.55, 53.17], [0.01, 8.73, 53.19], [2.03, 6.55, 53.29], [2.03, 6.55, 51.14], [0.01, 8.73, 51.14], [0.01, 6.55, 51.12], [2.03, 8.73, 51.09], [0.01, 6.55, 49.03], [0.01, 8.73, 49.02], [2.03, 6.55, 49.03], [2.03, 6.55, 46.93], [0.01, 8.73, 46.93], [0.01, 6.55, 46.93], [2.03, 8.73, 46.93], [0.01, 6.55, 44.84], [0.01, 8.73, 44.84], [2.03, 6.55, 44.84], [2.03, 6.55, 42.74], [0.01, 8.73, 42.74], [0.01, 6.55, 42.74], [2.03, 8.73, 42.74], [0.01, 6.55, 40.65], [0.01, 8.73, 40.65], [2.03, 6.55, 40.65], [2.03, 6.56, 38.55], [0.01, 8.74, 38.56], [0.01, 6.56, 38.55], [2.03, 8.73, 38.54], [0.01, 6.6, 36.46], [0.01, 8.7, 36.43], [2.03, 6.58, 36.42], [2.03, 6.61, 34.22], [0.01, 8.79, 34.37], [0.01, 6.53, 34.33], [2.03, 8.72, 34.28], [0.01, 2.19, 53.17], [0.01, 4.37, 53.19], [2.03, 2.2, 53.29], [2.03, 2.19, 51.14], [0.01, 4.37, 51.14], [0.01, 2.2, 51.12], [2.03, 4.38, 51.09], [0.01, 2.2, 49.03], [0.01, 4.38, 49.02], [2.03, 2.2, 49.03], [2.03, 2.2, 46.93], [0.01, 4.38, 46.93], [0.01, 2.2, 46.93], [2.03, 4.38, 46.93], [0.01, 2.2, 44.84], [0.01, 4.38, 44.84], [2.03, 2.2, 44.84], [2.03, 2.2, 42.74], [0.01, 4.38, 42.74], [0.01, 2.2, 42.74], [2.03, 4.38, 42.74], [0.01, 2.2, 40.65], [0.01, 4.38, 40.65], [2.03, 2.2, 40.65], [2.03, 2.19, 38.55], [0.01, 4.38, 38.57], [0.01, 2.19, 38.55], [2.03, 4.38, 38.56], [0.01, 2.15, 36.46], [0.01, 4.37, 36.52], [2.03, 2.16, 36.42], [2.03, 2.13, 34.22], [0.01, 4.37, 34.57], [0.01, 2.21, 34.33], [2.03, 4.37, 34.43], [0.01, 15.26, 53.17], [0.01, 0.02, 53.19], [2.03, 15.26, 53.29], [2.03, 15.26, 51.14], [0.01, 0.02, 51.14], [0.01, 15.26, 51.12], [2.03, 0.02, 51.09], [0.01, 15.26, 49.03], [0.01, 0.02, 49.02], [2.03, 15.26, 49.03], [2.03, 15.26, 46.93], [0.01, 0.02, 46.93], [0.01, 15.26, 46.93], [2.03, 0.02, 46.93], [0.01, 15.26, 44.84], [0.01, 0.02, 44.84], [2.03, 15.26, 44.84], [2.03, 15.26, 42.74], [0.01, 0.02, 42.74], [0.01, 15.26, 42.74], [2.03, 0.02, 42.74], [0.01, 15.26, 40.65], [0.01, 0.02, 40.65], [2.03, 15.26, 40.65], [2.03, 15.26, 38.53], [0.01, 0.01, 38.56], [0.01, 15.26, 38.54], [2.03, 0.02, 38.54], [0.01, 15.23, 36.43], [0.01, 0.04, 36.43], [2.03, 15.24, 36.44], [2.03, 15.24, 34.18], [0.01, 17.38, 34.37], [0.01, 15.26, 34.33], [2.03, 0.02, 34.29], [0.01, 10.91, 53.17], [0.01, 13.08, 53.19], [2.03, 10.91, 53.29], [2.03, 10.9, 51.14], [0.01, 13.08, 51.14], [0.01, 10.91, 51.12], [2.03, 13.09, 51.09], [0.01, 10.91, 49.03], [0.01, 13.09, 49.02], [2.03, 10.91, 49.03], [2.03, 10.91, 46.93], [0.01, 13.09, 46.93], [0.01, 10.91, 46.93], [2.03, 13.09, 46.93], [0.01, 10.91, 44.84], [0.01, 13.09, 44.84], [2.03, 10.91, 44.84], [2.03, 10.91, 42.74], [0.01, 13.09, 42.74], [0.01, 10.91, 42.74], [2.03, 13.09, 42.74], [0.01, 10.91, 40.65], [0.01, 13.09, 40.65], [2.03, 10.91, 40.65], [2.03, 10.91, 38.53], [0.01, 13.09, 38.55], [0.01, 10.91, 38.54], [2.03, 13.09, 38.54], [0.01, 10.94, 36.43], [0.01, 13.09, 36.42], [2.03, 10.93, 36.44], [2.03, 10.93, 34.18], [0.01, 13.08, 34.32], [0.01, 10.91, 34.33], [2.03, 13.08, 34.08]], "largest_force_eV_per_A": 0.036}, "notes_on_the_results": {"warnings": ["Alone, the slab of CaIn₂P₂ has states deep in its gap, as a face that isn't fully reconstructed does. Its bare levels, the dipole and the work may therefore be far from a real surface's, and so may the line-up where the crystals hardly bond.", "The joined cell has next to no gap in r²SCAN, so the offsets depend on how the states there are filled."]}, "run_times": ["structure search with the learned potential PET-MAD and D3 (210 atoms): 389 s on 16 vCPUs (AMD EPYC).", "r²SCAN+rVV10 potentials and edges of a bulk crystal in our DFT code, 2 runs (7 to 10 atoms): 14 to 17 s each on 16 vCPUs (Intel Xeon).", "HSE06 band edges of a bulk crystal in our DFT code, 2 runs (7 to 10 atoms): 4 to 13 s each on 16 vCPUs (Intel Xeon).", "r²SCAN+rVV10 relaxation of a slab in our DFT code (210 atoms): 3,234 s on 16 vCPUs (AMD EPYC).", "r²SCAN+rVV10 single point of a slab in our DFT code, 5 runs (70 to 210 atoms): 60 to 542 s each on 16 vCPUs (AMD EPYC).", "r²SCAN+rVV10 relaxation of a slab in our DFT code, 4 runs (70 to 210 atoms): 132 to 960 s each on 16 vCPUs (AMD EPYC)."]}